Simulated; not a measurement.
{"material": "Fm-3m ThGe(100) on Pca2₁ HfO₂(100)", "family": "metals on semiconductors and insulators", "design": {"substrate": "HfO2 Pca2_1", "film": "ThGe", "fit": 1}, "method": "One abrupt interface between two stoichiometric slabs in vacuum, at 0 K, with the film strained to the substrate. Indices are on the axes of each space group's standard setting. Each crystal was relaxed beforehand in r²SCAN+rVV10 in VASP. The learned potential PET-MAD ranked its faces and endings, and with D3 chose the arrangement, and but for magnetic metals and some other magnets set the film's thinning and inner displacements and each slab's far face, which DFT holds as they are. r²SCAN+rVV10 in our DFT code (PAW, 480 eV, dipole correction) relaxed up to 6 Å on each side of the interface, and the same atoms of each slab alone, for up to three pairs of endings. The values are those of the pair with the highest work of separation less the cost of its two cuts, which is the potential's less what the bare slabs gain in DFT. Band edges are those of the unstrained bulk crystals in HSE06, plus any spin–orbit shift from r²SCAN in VASP, lined up by the atoms' potentials in each slab's middle, and followed to the interface along any field there.", "check_against_measurements": {"summary": "The barriers were compared with published measurements on 249 pairs, whatever face was measured and with a pair's two barriers related by its measured gap, and were 0.45 eV off for electrons and 0.53 for holes (root mean square), with the largest misses on wide gaps. Their differences between two substrates under one metal beat predicting none, though for electrons only narrowly without the gaps of over 5 eV, but those between two metals on one substrate didn't: they were 0.44 eV off against 0.38, though 70% of those measured at 0.2 eV or more had the right sign. The works were compared with those of 62 pairs, mostly from liquid drops on ceramics or glass and then raised by 28% (the median by which the solid metals' calculated surface energies exceed their liquids' measured surface tensions), and were 0.76 J/m² too high on average, most of all on nitrides, SiC and diamond, and their differences were worse than predicting none (1.04 against 0.54 J/m²). The dipole is unchecked. Where two metals' barriers were calculated to differ by 0.65 eV or more, the measured difference was typically a third of that, so a ranking of metals is the calculation's, and may not hold in real contacts. The 25 electron barriers that were calculated at 0.6 eV or less, with 1.5 eV or more for holes, were 0.5 eV too low on average. About a fifth of the library was added after this comparison: most of its magnets, ordered alloys and semimetals, every crystal of over 24 atoms, and those with Pr, Nd or a noble gas. Eleven electron barriers with those metals, seven of them Cr's, were then 0.77 eV off, or 0.43 without Cr on BN, which was 2.2 eV too low. Three more were stopped unfinished.", "properties": {"electron barrier": {"bar": "missed, with an error in a change of substrate of 0.63 eV, against a bar of 0.40 and 1.31 for predicting no change", "least_change_taken_as_resolved": "0.65 eV"}, "hole barrier": {"bar": "missed, with an error in a change of substrate of 0.80 eV, against a bar of 0.40 and 1.71 for predicting no change", "least_change_taken_as_resolved": "0.8 eV"}}, "failed": {"a barrier's change between two metals on one substrate": "an error of 0.44 eV, against a bar of 0.40 and 0.38 for predicting no change", "work of separation": "an error in a change of 1.04 J/m², against a bar of 0.45 and 0.54 for predicting no change"}}, "known_limit": "Against measurements of liquid metals on crystals with a gap, this method's works of separation did worse than predicting no change. They are those of ideal, clean faces, and can be many times the measured ones, above all on diamond, SiC and nitrides.", "warnings": ["Nothing tests how far the two crystals would react in time, or whether this interface could be grown. Other faces, endings or oxygen contents can give very different values."], "caution": "Some of these results are doubtful; see the notes after them.", "substrate": {"formula": "HfO2", "space_group": "Pca2_1", "lattice_lengths_A": [5.223, 5.015, 5.037], "face": "(100)", "cells_in_the_ending": 1, "outer_planes_before_relaxing": "O, O at 0.5 Å, Hf at 1.1 Å, Hf at 1.4 Å (the cut goes through a plane of O₂, and leaves it partly filled, with O)", "on_the_relaxed_bare_face": "each element's outermost atom lies at a depth of 0.0 Å for O and 0.9 Å for Hf", "hse06_gap_eV": 6.04, "r2scan_rvv10_gap_without_spin_orbit_coupling_eV": 4.95, "spin_orbit_coupling_included": true, "bare_ionisation_energy_eV": 8.8, "bare_electron_affinity_eV": 2.76}, "film": {"formula": "ThGe", "space_group": "Fm-3m", "lattice_lengths_A": [6.074, 6.074, 6.074], "face": "(100)", "cells_in_the_ending": 1, "outer_planes_before_relaxing": "ThGe, ThGe at 3.0 Å", "on_the_relaxed_bare_face": "each element's outermost atom lies at a depth of 0.0 Å for Ge and 0.1 Å for Th", "note": "The lattice lengths are the unstrained crystal's, and the bare levels the strained film's.", "bare_work_function_eV": 4.0}, "fit": "5 cells of ThGe(100) on 4 of HfO₂(100), with [031] along [010], in 101.0 Å² and 208 atoms; the film is strained by +4.9% and +4.4% in the plane and −1.0% along its normal", "values": {"electron_barrier_eV": 1.57, "hole_barrier_eV": 4.47, "work_of_separation_J_per_m2": 1.51, "shortest_distance_across_A": 2.2, "interface_dipole_eV": -0.33}, "standard_errors": {}, "definitions": {"electron_barrier_eV": "The substrate's conduction edge less the Fermi level.", "hole_barrier_eV": "The Fermi level less the substrate's valence edge.", "work_of_separation_J_per_m2": "The energy to part the interface into two relaxed slabs, with the film still strained.", "shortest_distance_across_A": "The shortest distance between an atom of the substrate and one of the film.", "interface_dipole_eV": "How far joining raises the film's levels against the substrate's, from where a common vacuum level puts them."}, "search": ["the learned potential PET-MAD, with D3's dispersion, relaxed 32 placings, and has a work of separation of 1.43 J/m² for this one", "HfO₂ ends, before relaxing and in one cell of its face, in O, O at 0.5 Å, Hf at 1.1 Å, Hf at 1.4 Å (the cut goes through a plane of O₂, and leaves it partly filled, with O)", "ThGe ends, before relaxing and in one cell of its face, in ThGe, ThGe at 3.0 Å"], "other_endings": [], "bonding": "shortest distance across 2.20 Å (Th–O, the film's atom first); contacts within 1.17 times their covalent radii and 0.7 Å of both atoms' shortest: Th–O 8.9 per nm² at 2.20–2.84 Å, Ge–Hf 4.9 per nm² at 2.70–3.41 Å", "structure": {"cell_A": [[10.029, 0.0, 0.0], [0.0, 10.074, 0.0], [0.0, 0.0, 43.2]], "symbols": "O O Hf Hf O O O O Hf Hf O O O O Hf Hf O O O O Hf Hf O O O O Hf Hf O O O O Hf Hf O O O O Hf Hf O O O O Hf Hf O O O O Hf Hf O O O O Hf Hf O O O O Hf Hf O O O O Hf Hf O O O O Hf Hf O O O O Hf Hf O O O O Hf Hf O O O O Hf Hf O O O O Hf Hf O O O O Hf Hf O O O O Hf Hf O O O O Hf Hf O O O O Hf Hf O O O O Hf Hf O O O O Hf Hf O O O O Hf Hf O O O O Hf Hf O O O O Hf Hf O O O O Hf Hf O O O O Hf Hf O O Th Ge Th Ge Th Ge Th Ge Th Ge Th Ge Th Ge Th Ge Th Ge Th Ge Th Ge Th Ge Th Ge Th Ge Th Ge Th Ge Th Ge Th Ge Th Ge Th Ge", "substrate_atoms": 168, "positions_from_the_learned_potential_A": [[5.03, 3.82, 7.11], [2.46, 1.13, 7.3], [1.2, 2.53, 8.04], [3.79, 10.03, 8.23], [2.72, 3.43, 8.91], [0.08, 1.29, 9.16], [0.11, 3.79, 9.7], [2.74, 0.84, 10.04], [3.82, 2.52, 10.63], [1.18, 10.05, 10.96], [2.18, 3.27, 11.53], [4.83, 1.26, 11.95], [4.82, 3.77, 12.26], [2.15, 0.69, 12.75], [1.17, 2.52, 13.26], [3.85, 0.0, 13.61], [2.87, 3.21, 14.12], [0.2, 1.26, 14.66], [0.2, 3.78, 14.82], [2.87, 0.69, 15.36], [3.85, 2.52, 15.88], [1.17, 0.0, 16.22], [2.15, 3.21, 16.74], [4.81, 1.26, 17.27], [4.81, 3.78, 17.43], [2.15, 0.69, 17.97], [1.17, 2.52, 18.49], [3.85, 0.0, 18.83], [2.87, 3.21, 19.35], [0.18, 1.26, 19.87], [0.16, 3.76, 20.15], [2.85, 0.75, 20.62], [3.79, 2.53, 21.18], [1.13, 0.07, 21.38], [2.1, 3.18, 22.1], [4.69, 1.25, 22.62], [4.8, 3.79, 22.98], [1.98, 0.74, 23.33], [0.99, 2.37, 23.93], [3.58, 9.66, 23.69], [2.59, 3.37, 24.77], [9.48, 1.11, 24.9], [5.03, 8.85, 7.11], [2.46, 6.16, 7.3], [1.2, 7.57, 8.04], [3.79, 4.99, 8.23], [2.72, 8.47, 8.91], [0.08, 6.32, 9.16], [0.11, 8.83, 9.7], [2.74, 5.88, 10.04], [3.82, 7.55, 10.63], [1.18, 5.01, 10.96], [2.18, 8.31, 11.53], [4.83, 6.3, 11.95], [4.82, 8.81, 12.26], [2.15, 5.73, 12.75], [1.17, 7.56, 13.26], [3.85, 5.04, 13.61], [2.87, 8.25, 14.12], [0.2, 6.3, 14.66], [0.2, 8.82, 14.82], [2.87, 5.73, 15.36], [3.85, 7.56, 15.88], [1.17, 5.04, 16.22], [2.15, 8.25, 16.74], [4.81, 6.3, 17.27], [4.81, 8.82, 17.43], [2.15, 5.73, 17.97], [1.17, 7.56, 18.49], [3.85, 5.04, 18.83], [2.87, 8.25, 19.35], [0.18, 6.28, 19.87], [0.22, 8.8, 20.1], [2.84, 5.76, 20.62], [3.94, 7.52, 21.03], [1.21, 4.94, 21.44], [2.45, 8.52, 22.14], [4.86, 6.3, 22.52], [4.94, 8.74, 22.49], [2.26, 5.77, 23.24], [1.26, 7.46, 23.58], [3.84, 5.08, 24.23], [2.55, 8.29, 24.81], [0.0, 6.7, 24.95], [0.01, 3.82, 7.11], [7.48, 1.13, 7.3], [6.22, 2.53, 8.04], [8.81, 10.03, 8.23], [7.73, 3.43, 8.91], [5.1, 1.29, 9.16], [5.12, 3.79, 9.7], [7.75, 0.84, 10.04], [8.83, 2.52, 10.63], [6.19, 10.05, 10.96], [7.19, 3.27, 11.53], [9.85, 1.26, 11.95], [9.84, 3.77, 12.26], [7.16, 0.69, 12.75], [6.18, 2.52, 13.26], [8.86, 0.0, 13.61], [7.88, 3.21, 14.12], [5.22, 1.26, 14.66], [5.22, 3.78, 14.82], [7.88, 0.69, 15.36], [8.86, 2.52, 15.88], [6.18, 0.0, 16.22], [7.16, 3.21, 16.74], [9.83, 1.26, 17.27], [9.83, 3.78, 17.43], [7.16, 0.69, 17.97], [6.18, 2.52, 18.49], [8.86, 0.0, 18.83], [7.88, 3.21, 19.35], [5.17, 1.3, 19.93], [5.18, 3.8, 20.2], [7.81, 0.79, 20.58], [8.77, 2.54, 21.1], [6.1, 0.11, 21.42], [7.2, 3.36, 22.12], [9.81, 1.29, 22.37], [9.8, 3.78, 23.0], [7.06, 0.95, 23.19], [6.17, 2.58, 23.91], [8.62, 9.9, 23.6], [7.27, 4.03, 24.75], [5.09, 9.09, 24.94], [0.01, 8.85, 7.11], [7.48, 6.16, 7.3], [6.22, 7.57, 8.04], [8.81, 4.99, 8.23], [7.73, 8.47, 8.91], [5.1, 6.32, 9.16], [5.12, 8.83, 9.7], [7.75, 5.88, 10.04], [8.83, 7.55, 10.63], [6.19, 5.01, 10.96], [7.19, 8.31, 11.53], [9.85, 6.3, 11.95], [9.84, 8.81, 12.26], [7.16, 5.73, 12.75], [6.18, 7.56, 13.26], [8.86, 5.04, 13.61], [7.88, 8.25, 14.12], [5.22, 6.3, 14.66], [5.22, 8.82, 14.82], [7.88, 5.73, 15.36], [8.86, 7.56, 15.88], [6.18, 5.04, 16.22], [7.16, 8.25, 16.74], [9.83, 6.3, 17.27], [9.83, 8.82, 17.43], [7.16, 5.73, 17.97], [6.18, 7.56, 18.49], [8.86, 5.04, 18.83], [7.88, 8.25, 19.35], [5.22, 6.3, 19.9], [5.26, 8.84, 20.03], [7.82, 5.77, 20.57], [8.85, 7.5, 21.08], [6.19, 5.07, 21.52], [7.42, 8.63, 22.11], [9.95, 6.23, 22.39], [9.98, 8.76, 22.64], [7.42, 6.11, 23.12], [6.22, 7.63, 23.82], [8.88, 5.17, 24.13], [7.78, 8.58, 24.75], [5.4, 6.17, 25.02], [9.72, 3.95, 35.93], [0.7, 6.97, 36.09], [0.7, 6.97, 33.04], [9.72, 3.95, 33.03], [9.72, 3.94, 30.0], [0.68, 6.95, 30.1], [0.68, 6.94, 27.15], [9.72, 3.94, 26.86], [1.7, 9.99, 35.93], [2.71, 2.94, 36.09], [2.7, 2.94, 33.04], [1.7, 9.99, 33.03], [1.69, 9.98, 30.06], [2.71, 2.92, 30.07], [2.78, 2.95, 27.05], [1.76, 0.05, 27.12], [5.71, 1.93, 35.93], [6.72, 4.96, 36.09], [6.71, 4.95, 33.04], [5.71, 1.93, 33.03], [5.73, 1.94, 29.95], [6.72, 4.94, 29.97], [6.48, 4.9, 26.89], [5.71, 1.88, 26.72], [7.72, 7.98, 35.93], [8.73, 0.93, 36.09], [8.72, 0.92, 33.04], [7.71, 7.98, 33.03], [7.72, 8.03, 30.09], [8.71, 0.98, 30.06], [8.83, 0.94, 27.08], [7.66, 7.79, 27.21], [3.71, 5.96, 35.93], [4.71, 8.99, 36.09], [4.71, 8.98, 33.04], [3.7, 5.96, 33.03], [3.7, 5.91, 30.04], [4.71, 9.01, 30.06], [4.52, 8.73, 27.06], [3.49, 5.8, 27.12]], "relaxed_positions_A": [[5.03, 3.82, 7.11], [2.46, 1.13, 7.3], [1.2, 2.53, 8.04], [3.79, 10.03, 8.23], [2.72, 3.43, 8.91], [0.08, 1.29, 9.16], [0.11, 3.79, 9.7], [2.74, 0.84, 10.04], [3.82, 2.52, 10.63], [1.18, 10.05, 10.96], [2.18, 3.27, 11.53], [4.83, 1.26, 11.95], [4.82, 3.77, 12.26], [2.15, 0.69, 12.75], [1.17, 2.52, 13.26], [3.85, 0.0, 13.61], [2.87, 3.21, 14.12], [0.2, 1.26, 14.66], [0.2, 3.78, 14.82], [2.87, 0.69, 15.36], [3.85, 2.52, 15.88], [1.17, 0.0, 16.22], [2.15, 3.21, 16.74], [4.81, 1.26, 17.27], [4.81, 3.78, 17.43], [2.15, 0.69, 17.97], [1.17, 2.52, 18.49], [3.85, 0.0, 18.83], [2.87, 3.21, 19.35], [0.21, 1.24, 19.82], [0.17, 3.77, 20.13], [2.9, 0.7, 20.61], [3.8, 2.57, 21.16], [1.24, -0.07, 21.4], [2.09, 3.1, 22.06], [4.7, 1.33, 22.55], [4.74, 3.89, 22.86], [2.04, 0.55, 23.33], [0.86, 2.17, 23.87], [3.86, 10.04, 24.07], [2.39, 3.08, 24.8], [9.39, 1.04, 24.8], [5.03, 8.85, 7.11], [2.46, 6.16, 7.3], [1.2, 7.57, 8.04], [3.79, 4.99, 8.23], [2.72, 8.47, 8.91], [0.08, 6.32, 9.16], [0.11, 8.83, 9.7], [2.74, 5.88, 10.04], [3.82, 7.55, 10.63], [1.18, 5.01, 10.96], [2.18, 8.31, 11.53], [4.83, 6.3, 11.95], [4.82, 8.81, 12.26], [2.15, 5.73, 12.75], [1.17, 7.56, 13.26], [3.85, 5.04, 13.61], [2.87, 8.25, 14.12], [0.2, 6.3, 14.66], [0.2, 8.82, 14.82], [2.87, 5.73, 15.36], [3.85, 7.56, 15.88], [1.17, 5.04, 16.22], [2.15, 8.25, 16.74], [4.81, 6.3, 17.27], [4.81, 8.82, 17.43], [2.15, 5.73, 17.97], [1.17, 7.56, 18.49], [3.85, 5.04, 18.83], [2.87, 8.25, 19.35], [0.2, 6.28, 19.84], [0.19, 8.79, 20.08], [2.9, 5.69, 20.64], [3.94, 7.55, 21.1], [1.26, 4.91, 21.48], [2.26, 8.22, 21.94], [5.07, 6.48, 22.41], [4.86, 8.9, 22.65], [2.29, 5.67, 23.31], [1.38, 7.45, 23.69], [3.6, 4.72, 24.46], [2.89, 8.28, 24.65], [0.06, 6.5, 24.93], [0.01, 3.82, 7.11], [7.48, 1.13, 7.3], [6.22, 2.53, 8.04], [8.81, 10.03, 8.23], [7.73, 3.43, 8.91], [5.1, 1.29, 9.16], [5.12, 3.79, 9.7], [7.75, 0.84, 10.04], [8.83, 2.52, 10.63], [6.19, 10.05, 10.96], [7.19, 3.27, 11.53], [9.85, 1.26, 11.95], [9.84, 3.77, 12.26], [7.16, 0.69, 12.75], [6.18, 2.52, 13.26], [8.86, 0.0, 13.61], [7.88, 3.21, 14.12], [5.22, 1.26, 14.66], [5.22, 3.78, 14.82], [7.88, 0.69, 15.36], [8.86, 2.52, 15.88], [6.18, 0.0, 16.22], [7.16, 3.21, 16.74], [9.83, 1.26, 17.27], [9.83, 3.78, 17.43], [7.16, 0.69, 17.97], [6.18, 2.52, 18.49], [8.86, 0.0, 18.83], [7.88, 3.21, 19.35], [5.18, 1.3, 19.89], [5.21, 3.81, 20.13], [7.82, 0.76, 20.54], [8.8, 2.52, 21.1], [6.08, 0.1, 21.43], [7.22, 3.4, 22.03], [9.86, 1.16, 22.27], [9.76, 3.65, 22.94], [7.08, 0.99, 23.04], [6.12, 2.61, 23.75], [8.58, 9.85, 23.44], [7.23, 3.98, 24.7], [5.25, 8.93, 25.18], [0.01, 8.85, 7.11], [7.48, 6.16, 7.3], [6.22, 7.57, 8.04], [8.81, 4.99, 8.23], [7.73, 8.47, 8.91], [5.1, 6.32, 9.16], [5.12, 8.83, 9.7], [7.75, 5.88, 10.04], [8.83, 7.55, 10.63], [6.19, 5.01, 10.96], [7.19, 8.31, 11.53], [9.85, 6.3, 11.95], [9.84, 8.81, 12.26], [7.16, 5.73, 12.75], [6.18, 7.56, 13.26], [8.86, 5.04, 13.61], [7.88, 8.25, 14.12], [5.22, 6.3, 14.66], [5.22, 8.82, 14.82], [7.88, 5.73, 15.36], [8.86, 7.56, 15.88], [6.18, 5.04, 16.22], [7.16, 8.25, 16.74], [9.83, 6.3, 17.27], [9.83, 8.82, 17.43], [7.16, 5.73, 17.97], [6.18, 7.56, 18.49], [8.86, 5.04, 18.83], [7.88, 8.25, 19.35], [5.2, 6.3, 19.83], [5.25, 8.83, 20.04], [7.84, 5.77, 20.55], [8.89, 7.46, 21.13], [6.18, 5.1, 21.48], [7.39, 8.6, 22.11], [9.98, 6.15, 22.39], [9.99, 8.64, 22.68], [7.46, 6.14, 23.15], [6.13, 7.53, 23.94], [8.86, 5.1, 24.09], [7.82, 8.87, 24.91], [5.1, 6.08, 25.0], [9.32, 3.38, 35.86], [0.29, 6.4, 36.02], [0.29, 6.4, 32.97], [9.31, 3.38, 32.97], [9.26, 3.35, 29.91], [0.29, 6.44, 30.09], [0.24, 6.37, 27.17], [9.46, 3.49, 26.85], [1.29, 9.42, 35.86], [2.3, 2.37, 36.02], [2.29, 2.37, 32.97], [1.29, 9.42, 32.97], [1.31, 9.41, 29.99], [2.34, 2.35, 30.03], [2.3, 2.41, 27.08], [1.35, -0.55, 27.01], [5.3, 1.36, 35.86], [6.31, 4.39, 36.02], [6.3, 4.38, 32.97], [5.3, 1.36, 32.97], [5.31, 1.37, 29.97], [6.29, 4.31, 29.94], [6.37, 4.54, 26.8], [5.14, 1.74, 26.11], [7.31, 7.41, 35.86], [8.32, 0.36, 36.02], [8.31, 0.35, 32.97], [7.31, 7.41, 32.97], [7.28, 7.45, 29.97], [8.27, 0.39, 29.89], [8.48, 0.23, 26.76], [7.37, 7.23, 27.11], [3.3, 5.39, 35.86], [4.31, 8.42, 36.02], [4.3, 8.41, 32.97], [3.29, 5.39, 32.97], [3.31, 5.35, 30.03], [4.31, 8.44, 29.93], [4.13, 8.01, 26.83], [3.09, 5.27, 27.13]], "largest_force_eV_per_A": 0.059}, "notes_on_the_results": {"warnings": ["HfO₂'s bare levels, and so the dipole, are those of its partly filled plane, and may be far from a real surface's. So may the line-up, where the crystals hardly bond.", "The joined cell has rearranged, moving an atom of O in HfO₂ by 2.4 Å, and another search could end elsewhere."]}, "run_times": ["structure search with the learned potential PET-MAD and D3 (208 atoms): 501 s on 16 vCPUs (AMD EPYC).", "r²SCAN+rVV10 potentials and edges of a bulk crystal in our DFT code (12 atoms): 10 s on 16 vCPUs (Intel Xeon).", "HSE06 band edges of a bulk crystal in our DFT code (12 atoms): 11 s on 16 vCPUs (AMD EPYC).", "r²SCAN+rVV10 relaxation of a slab in our DFT code, 4 runs (40 to 208 atoms): 44 to 2,583 s each on 16 vCPUs (Intel Xeon).", "r²SCAN+rVV10 single point of a slab in our DFT code (208 atoms): 478 s on 60 vCPUs (Intel Xeon).", "r²SCAN+rVV10 single point of a slab in our DFT code, 2 runs (40 to 168 atoms): 70 to 998 s each on 16 vCPUs (Intel Xeon)."]}